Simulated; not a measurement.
{"formula": "MgAgCd2", "space_group": "Pmmn", "property": "plasma frequency and Fermi velocity", "method": {"name": "r²SCAN", "program": "The DFT code and BoltzTraP2 26.3.1", "known_error": "In our tests on 28 metals, its plasma frequencies missed the measured ones by 13% in the median and were mostly too high, most of all in the magnets Fe and FeSn, at 1.7 and 2.6 times the measured."}, "notes": ["BoltzTraP2 interpolated the bands from 4147 irreducible k-points. The sums over the Fermi surface are at 300 K, without spin–orbit coupling. The plasma frequency is Drude's, unscreened. All electrons are taken to have one mean free path λ, which isn't calculated. Correlations that make electrons heavier are left out."], "caution": "The crystal's structure or ground state is in some doubt; see the notes after the results.", "values": {"plasma_frequency_eV": 7.44, "rms_fermi_velocity_1e5_m_per_s": 12.8, "resistivity_times_mean_free_path_1e-16_ohm_m2": 11.8, "lowest_plasma_frequency_eV": 6.99, "highest_plasma_frequency_eV": 7.71, "resistivity_times_mean_free_path_along_best_axis_1e-16_ohm_m2": 11.1, "resistivity_times_mean_free_path_along_worst_axis_1e-16_ohm_m2": 12.6}, "structure": {"origin_choice": 2, "cell": {"a": 4.838, "b": 6.052, "c": 5.307}, "sites": [["Mg", "2a", 0.25, 0.25, 0.1468], ["Ag", "2b", 0.25, 0.75, 0.1651], ["Cd", "4e", 0.25, 0.5015, 0.6644]], "relaxed_in": "r²SCAN", "starting_structure": "a guess, made by putting other elements into another crystal's structure, and relaxing or resizing it with learned potentials"}, "ground_state": {"method": "r²SCAN", "program": "dft", "energy_above_hull_meV_per_atom": 0, "magnetic_order": "none"}, "notes_on_the_results": {"notes": ["The plasma frequency is 7.71 eV along b, 7.59 along a and 6.99 along c, with a root mean square of 7.44. On their own k-mesh, these sums have 0.25 states per eV and atom at the Fermi level.", "The resistivity times λ is 11.1 × 10⁻¹⁶ Ω m² along b, 11.7 along a and 12.6 along c, with a harmonic mean of 11.8.", "The remaining notes are on the crystal's structure and ground state.", "Learned potentials relaxed some other structures of this formula and put them higher, and DFT didn't calculate them, so one may still be lower."]}, "run_times": {"this_property": ["r²SCAN single point with band energies (8 atoms, 300 k-points, bands at 96 k-points): 30 s on 4 vCPUs (Intel Xeon).", "r²SCAN single point with band energies, 10 runs (8 atoms, 300 k-points): from 8 s (bands at 225 k-points) to 86 s (bands at 1,382 k-points) on 16 vCPUs, summing to 4.9 min.", "BoltzTraP2, band interpolation and Boltzmann transport, 4 runs (8 atoms): from 8 s (5 bands, 225 irreducible k-points) to 26 s (6 bands, 1,520 irreducible k-points) on 4 vCPUs (AMD EPYC), summing to 54 s.", "BoltzTraP2, band interpolation and Boltzmann transport (8 atoms, 6 bands, 4,147 irreducible k-points): 60 s on 32 vCPUs (Intel Xeon).", "Together these used 1.9 vCPU-hours."]}}